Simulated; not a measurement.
{"series": "Defects on a site of Mg in rock-salt MgO, at the charge 0", "what_changes": "the guest", "about": "These values are gathered from the members' own records, and the series may have further members that aren't given here. A pair of members is compared in the methods that have both. The methods disagree on it if two put it in opposite orders, each by more than any stated margin, and it's otherwise too close to tell if one is within that margin. Signs are counted likewise. A percentage is null where the mean size is within the margin. Agreement between methods doesn't show that they're right.", "quantities": [{"quantity": "the relaxation volume, in Å³", "methods_and_checks": ["Plane-wave PAW DFT, from supercells' stresses, with each method on its own lattice. Against measurements, and as a share of their mean size, HSE06 missed the volumes of 12 dopants in Si, Ge, GaAs and diamond by 20% on average, the pressure shifts of 16 levels in Si, Ge, GaAs and InP by 19%, and the traceless dipoles of 6 defects in Si and diamond by 26%, with every clear sign right. Most of those levels' shifts are largely the band's own. No other host was checked, and so no oxide or nitride."], "members": [{"member": "Ag on a site of Mg", "HSE06": 7.7, "DD-r²SCAN": 7.5, "r²SCAN": 8.0}, {"member": "Au on a site of Mg", "HSE06": 10.1, "DD-r²SCAN": 10.1, "r²SCAN": 10.5}, {"member": "B on a site of Mg", "HSE06": 2.6, "DD-r²SCAN": 2.1, "r²SCAN": 2.4}, {"member": "Cd on a site of Mg", "HSE06": 8.9, "DD-r²SCAN": 8.8, "r²SCAN": 9.0}, {"member": "Co on a site of Mg", "HSE06": 0.7, "DD-r²SCAN": 0.9, "r²SCAN": 0.5, "HSEsol": 0.4}, {"member": "Cr on a site of Mg", "HSE06": 3.0, "DD-r²SCAN": 3.2, "r²SCAN": 2.9}, {"member": "Cu on a site of Mg", "HSE06": 0.4, "DD-r²SCAN": 0.4, "r²SCAN": 0.4}, {"member": "Fe on a site of Mg", "HSE06": 1.9, "DD-r²SCAN": 2.1, "r²SCAN": 1.8}, {"member": "Ge on a site of Mg", "HSE06": 9.5, "DD-r²SCAN": 9.6, "r²SCAN": 9.5}, {"member": "Hf on a site of Mg", "HSE06": 9.7, "DD-r²SCAN": 9.7, "r²SCAN": 10.1}, {"member": "Hg on a site of Mg", "HSE06": 12.1, "DD-r²SCAN": 12.0, "r²SCAN": 12.4}, {"member": "Li on a site of Mg", "HSE06": 0.4, "DD-r²SCAN": 0.8, "HSEsol": 0.1}, {"member": "Mn on a site of Mg", "HSE06": 3.7, "DD-r²SCAN": 3.9, "r²SCAN": 3.6}, {"member": "Na on a site of Mg", "HSE06": 5.8, "DD-r²SCAN": 6.0, "HSEsol": 5.1}, {"member": "Ni on a site of Mg", "HSE06": -0.6, "DD-r²SCAN": -0.3, "r²SCAN": -0.7}, {"member": "Os on a site of Mg", "HSE06": 1.8, "DD-r²SCAN": 2.3, "r²SCAN": 2.2}, {"member": "Pb on a site of Mg", "HSE06": 20.3, "DD-r²SCAN": 20.1, "r²SCAN": 20.4}, {"member": "Pd on a site of Mg", "HSE06": 5.5, "DD-r²SCAN": 5.6, "r²SCAN": 5.8}, {"member": "Pt on a site of Mg", "HSE06": 7.4, "DD-r²SCAN": 7.5, "r²SCAN": 7.7}, {"member": "Re on a site of Mg", "HSE06": 3.3, "DD-r²SCAN": 3.8, "r²SCAN": 3.6}, {"member": "Rh on a site of Mg", "HSE06": 3.7, "DD-r²SCAN": 4.0, "r²SCAN": 4.0}, {"member": "Sc on a site of Mg", "HSE06": 6.3, "DD-r²SCAN": 6.6, "r²SCAN": 6.4}, {"member": "Sn on a site of Mg", "HSE06": 17.3, "DD-r²SCAN": 17.2, "r²SCAN": 17.4}, {"member": "Tc on a site of Mg", "HSE06": 2.8, "DD-r²SCAN": 3.4, "r²SCAN": 3.2}, {"member": "Ti on a site of Mg", "HSE06": 3.7, "DD-r²SCAN": 4.2, "r²SCAN": 3.8}, {"member": "Zn on a site of Mg", "HSE06": 1.0, "DD-r²SCAN": 0.9, "r²SCAN": 0.9}, {"member": "Zr on a site of Mg", "HSE06": 10.3, "DD-r²SCAN": 10.7, "r²SCAN": 10.7}, {"member": "a vacancy of Mg", "HSE06": 2.4, "DD-r²SCAN": 2.7, "HSEsol": 1.9}, {"member": "vanadium on a site of Mg", "HSE06": 1.8, "DD-r²SCAN": 2.2, "r²SCAN": 1.8}], "agreement": {"margin": 0.7, "all methods": {"on_each_member's_sign": {"agree": 25, "disagree": 0, "too_close_to_tell": 4}, "on_each_pair's_order": {"agree": 358, "disagree": 0, "too_close_to_tell": 48}}, "DD-r²SCAN against HSE06": {"on_each_member's_sign": {"agree": 25, "disagree": 0, "too_close_to_tell": 4}, "on_each_pair's_order": {"agree": 361, "disagree": 0, "too_close_to_tell": 45}, "mean_difference": 0.155, "mean_absolute_difference_as_percent_of_the_mean_size": 4.3, "mean_absolute_difference_in_changes_between_members_as_percent_of_their_mean_size": 5.4}, "r²SCAN against HSE06": {"on_each_member's_sign": {"agree": 23, "disagree": 0, "too_close_to_tell": 3}, "on_each_pair's_order": {"agree": 290, "disagree": 0, "too_close_to_tell": 35}, "mean_difference": 0.131, "mean_absolute_difference_as_percent_of_the_mean_size": 3.3, "mean_absolute_difference_in_changes_between_members_as_percent_of_their_mean_size": 4.2}, "HSEsol against HSE06": {"on_each_member's_sign": {"agree": 2, "disagree": 0, "too_close_to_tell": 2}, "on_each_pair's_order": {"agree": 5, "disagree": 0, "too_close_to_tell": 1}, "mean_difference": -0.45, "mean_absolute_difference_as_percent_of_the_mean_size": 19.4, "mean_absolute_difference_in_changes_between_members_as_percent_of_their_mean_size": 7.8}}}]}